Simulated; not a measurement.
{"film": "amorphous Ga–Zn oxide (Ga:Zn = 1:5)", "defect": "an oxygen vacancy", "series": "Oxygen vacancies in amorphous Ga–Zn oxide (Ga:Zn = 1:5), from site to site", "method": "Plane-wave PAW DFT in our DFT code, at the one k-point (¼, ¼, ¼) and at the film's own fixed lattice. r²SCAN found the structures, with the middle of a smooth cutoff at 330 eV in the searches and then at 540 eV. HSE06, DD-PBE0 and HISS are single points at those structures, at 510 eV. DD-PBE0 has 1/ε∞ = 0.288 of exact exchange, by the film's calculated ε∞, and HISS is a double range-separated hybrid. An even number of electrons was relaxed without spin, and then tested for a lower magnetic state in r²SCAN, but in the hybrids only at saddles with a narrow gap. \"HSE06, relaxed\" is no single point, but has each structure converged again in HSE06. At each charge DFT relaxed starting structures about the site, and for a full shell that stayed there a learned potential proposed more. The lowest form at the site was taken, which needn't be the lowest in the cell. Where hops were searched, it then settled, step by step, into any lower minimum that it reaches with its electrons kept, either over less than 0.2 eV or, if that minimum is no hop away, by a way no higher than its lowest hop. Values are for the settled form unless they say otherwise. A vacancy lies at that O site of the perfect film which is left over when all O are matched to those by the least movement, so it can move while trapped electrons stay on some of the same metals. An ionised one often settles at another site, and its main level then includes that move. Annealing, which wasn't done, would let an ionised one find lower sites and the glass close up further about it, and so raise its levels. A hop moves an O or H by over 1.5 Å to another site, or changes what an H is bonded to. It keeps any trapped electrons at every minimum and saddle on its way, and in r²SCAN has a barrier back of at least 0.15 eV. Its barrier is r²SCAN's highest saddle over the start, with no zero-point energy or correction for images. Where it has several, those within 0.1 eV of that one were tested too, and some lower ones, as where its prefactor is large. Its rate adds the waiting time over any of them that lengthens the wait by a quarter or more in some method. An untested one may still be the slowest. A rate is along that one way, and counts no time in any minimum but the start. A hop's end may fall further. A single hop may be undone, so these aren't the activation energies of diffusion. Climbing-image nudged elastic bands (NEBs) ran towards the likeliest neighbouring minima. A saddle was sought at each hump, and any that converged was relaxed down both sides, until saddles, or NEBs with no hump, joined the two ends, or a few rounds had run. The lowest hops found are given, with each sort of end in turn. Rates are from harmonic transition-state theory with quantum modes and no thermal expansion, times Skodje and Truhlar's tunnelling factor for a parabolic barrier. A prefactor is one saddle's rate divided by exp(−barrier/kT), so it includes the zero-point energy, which the barrier leaves out. Every method's rate has r²SCAN's prefactor, in which any other mode within 15 cm⁻¹ of zero counts as 15. The modes are the whole cell's, at the lower cutoff. Structures and charges are r²SCAN's. In, Ga and Zn count as bonded to O within 2.65, 2.35 and 2.5 Å, and to H within 2.45, 2.2 and 2.25. A bond to O is broken or made if it passes that by 0.15 Å on both sides. Coordinates are in Å from the O, the vacant site, the H or the middle of two H.", "film's_making": "The film is modelled by 7 cubic, periodic and stoichiometric cells of 150 atoms, with no surface and no hydrogen of their own. A learned potential cooled each from a melt, at 30 K/ps from 1,900 to 700 K, at no pressure. Most compositions were cooled more slowly, but those like this one then tend to crystallise. 1 more of this film's cells was dropped for beginning to crystallise. r²SCAN relaxed the cells to zero pressure, though a cube keeps a shear stress of about 1 GPa, and aged them: it put a vacancy (neutral, and +2) or a proton at each O, or a hydride beside each metal atom, relaxed, undid that and relaxed again, and kept any form that was over 0.04 eV lower with no O–O or metal–metal bond. A wider search can still find lower ones. A sputtered or ALD film isn't made so, and its structure may differ.", "known_errors": "At 34 sites r²SCAN's search was repeated with twice the effort and another seed. Of their 50 lowest barriers, 37 stayed within 0.05 eV. The rest moved by a median of 24%, and three several-fold, mostly as the defect began in another form. At the full cutoff and with opposite finite differences, 12 hops' r²SCAN prefactors moved by 0.08 of a decade (root mean square; 20%), but the harmonic approximation itself wasn't tested. Converged again in cells eight times as large, in r²SCAN at the lower cutoff, 61 barriers moved by 0.10 eV (root mean square; 12% of their mean), and most where the defect rearranges the film widely. Nine more had saddles whose filled level lay over r²SCAN's conduction edge or within 0.3 eV of it, and at least four of those ionised. Even with their electrons kept at the defect, the nine fell by 25% on average (17% in HSE06 at those structures), and two by over 75%. At the same structures, 31 r²SCAN barriers differed in VASP by 0.05 eV (root mean square; 6%). Against the RPA at the same structures, 36 barriers of defects with H were on average 12% lower in r²SCAN, and 7 to 8% in HSE06 and DD-PBE0, while HISS's scattered by 12%. For 24 of bare vacancies, the root mean square difference was 5% in HSE06 and DD-PBE0, 10% in r²SCAN and 14% in HISS. ", "lab_check": "We found no measured barrier or rate that is known to be this defect's, so these values are unchecked. Models of films' anneals and transistors' drift that were built on like calculations have missed their tests against measurements.", "cell": {"atoms": "Ga12 Zn60 O78", "side_Å": 12.24, "film's_density_g/cm³": 5.27}, "site": "cell 6, site 91 (GaZn2), an O that was chosen at random, apart from its cell's others", "charges": [{"charge": "+2", "start": {"vacant_O_site_in_the_perfect_film": {"its_metals_(and_how_many_O_each_has)": "Zn at 1.88 Å (4 O), Zn at 1.90 Å (4 O), Ga at 1.98 Å (5 O)", "Bader_charge_e": -1.3, "electron's_potential_energy_over_the_mean_at_O_eV": 0.52}}, "search": "10 relaxations at neighbouring places, 23 NEBs and 17 saddles", "hops": [{"hop": "the vacancy moves", "saddles_on_the_way": 1, "at_the_highest": "a rearrangement on the way", "film's_change": {"furthest_move": "O by 2.95 Å", "move_over_0.5_Å": "6 O and 10 Zn", "bonds_broken": "1 Ga–O and 13 Zn–O", "bonds_made": "2 Ga–O and 12 Zn–O"}, "saddle": {"its_unstable_mode_moves_most": "O", "moving_O's_metals": "Zn at 1.84 Å (3 O), Zn at 1.86 Å (4 O), Zn at 1.97 Å (4 O)", "atoms_within_3.5_Å_of_the_moving_O_xyz": "O 0.00 0.00 0.00; Zn -0.88 1.49 0.64; Zn 1.46 -0.92 0.70; Zn -1.04 -1.42 -0.87; O -1.46 2.00 -1.22; Zn 2.45 1.27 -0.66; O 0.20 -1.75 -2.29; O 2.82 -0.58 -0.69; O 1.66 -0.27 2.63; O -1.56 -2.80 0.54; O -0.80 1.85 2.55; Zn 1.95 -1.07 -2.44; Zn -3.07 0.75 -1.15; O 1.68 -2.74 1.16; O -3.01 -1.15 -1.26", "imaginary_wavenumber_cm⁻¹": 70}, "end": {"metals_about_the_emptied_site": "Zn4"}, "end_over_the_start_eV": {"r²SCAN": 0.15, "HSE06": 0.14, "DD-PBE0": 0.16, "HISS": 0.25, "HSE06, relaxed": 0.14}, "barrier_eV": {"r²SCAN": 0.83, "HSE06": 0.86, "DD-PBE0": 0.89, "HISS": 0.93, "HSE06, relaxed": 0.86}, "barrier's_range_across_methods": {"eV": 0.1, "percent_of_their_mean": 12}, "zero-point_change_eV": -0.02, "rates": {"100 °C": {"prefactor_THz": 3.2, "log10_of_the_rate_per_second": {"r²SCAN": 1.4, "HSE06": 0.9, "DD-PBE0": 0.5, "HISS": 0.0, "HSE06, relaxed": 0.9}, "range_in_decades": 1.4}, "250 °C": {"prefactor_THz": 3.0, "log10_of_the_rate_per_second": {"r²SCAN": 4.5, "HSE06": 4.2, "DD-PBE0": 3.9, "HISS": 3.5, "HSE06, relaxed": 4.2}, "range_in_decades": 1.0}, "400 °C": {"prefactor_THz": 3.0, "log10_of_the_rate_per_second": {"r²SCAN": 6.3, "HSE06": 6.0, "DD-PBE0": 5.8, "HISS": 5.5, "HSE06, relaxed": 6.0}, "range_in_decades": 0.8}}}, {"hop": "the vacancy moves", "saddles_on_the_way": 1, "film's_change": {"furthest_move": "O by 1.79 Å", "move_over_0.5_Å": "7 O, 7 Zn and 1 Ga", "bonds_broken": "8 Zn–O", "bonds_made": "1 Ga–O and 8 Zn–O"}, "saddle": {"its_unstable_mode_moves_most": "O", "moving_O's_metals": "Ga at 1.81 Å (4 O), Zn at 1.97 Å (4 O), Zn at 2.09 Å (5 O)", "atoms_within_3.5_Å_of_the_moving_O_xyz": "O 0.00 0.00 0.00; Ga 0.31 -1.78 0.12; Zn -1.81 0.66 0.41; Zn 1.92 0.10 -0.81; O 1.23 -1.84 -1.51; O 1.05 -1.78 1.89; Zn 0.68 2.54 0.99; O -1.46 2.47 -0.10; O 2.22 1.82 0.16; Zn -0.45 -0.76 2.86; O -1.97 0.69 2.40; O -1.01 -3.01 0.14; O -3.17 -0.76 -0.07; Zn 0.22 -1.27 -3.05", "imaginary_wavenumber_cm⁻¹": 39}, "end": {"metals_about_the_emptied_site": "GaZn3"}, "end_over_the_start_eV": {"r²SCAN": 0.72, "HSE06": 0.76, "DD-PBE0": 0.83, "HISS": 1.02, "HSE06, relaxed": 0.76}, "barrier_eV": {"r²SCAN": 0.96, "HSE06": 0.99, "DD-PBE0": 1.03, "HISS": 1.14, "HSE06, relaxed": 0.99}, "barrier's_range_across_methods": {"eV": 0.18, "percent_of_their_mean": 18}, "zero-point_change_eV": -0.03, "rates": {"100 °C": {"prefactor_THz": 21.0, "log10_of_the_rate_per_second": {"r²SCAN": 0.3, "HSE06": -0.1, "DD-PBE0": -0.6, "HISS": -2.1, "HSE06, relaxed": 0.0}, "range_in_decades": 2.4}, "250 °C": {"prefactor_THz": 20.0, "log10_of_the_rate_per_second": {"r²SCAN": 4.0, "HSE06": 3.7, "DD-PBE0": 3.3, "HISS": 2.3, "HSE06, relaxed": 3.8}, "range_in_decades": 1.7}, "400 °C": {"prefactor_THz": 19.0, "log10_of_the_rate_per_second": {"r²SCAN": 6.1, "HSE06": 5.9, "DD-PBE0": 5.5, "HISS": 4.7, "HSE06, relaxed": 5.9}, "range_in_decades": 1.4}}}, {"hop": "the vacancy moves", "saddles_on_the_way": 4, "film's_change": {"furthest_move": "O by 2.94 Å", "move_over_0.5_Å": "7 O and 7 Zn", "bonds_broken": "10 Zn–O", "bonds_made": "1 Ga–O and 7 Zn–O"}, "saddle": {"its_unstable_mode_moves_most": "O", "moving_O's_metals": "Zn at 1.78 Å (3 O), Zn at 1.93 Å (4 O), Zn at 1.94 Å (4 O)", "atoms_within_3.5_Å_of_the_moving_O_xyz": "O 0.00 0.00 0.00; Zn 0.05 -1.78 0.00; Zn -0.72 0.63 -1.68; Zn -0.17 1.65 1.01; O 1.51 2.43 0.41; O -1.17 -1.09 -2.46; O 1.49 -2.18 1.52; Zn 2.69 -0.76 -1.34; O 0.52 1.83 -2.52; O -2.57 1.35 -1.35; O -1.08 1.54 2.70; Zn 2.70 -0.75 1.93; O 3.42 -0.06 0.23; Ga 1.66 2.74 -1.39", "imaginary_wavenumber_cm⁻¹": 41}, "end": {"metals_about_the_emptied_site": "Zn4"}, "end_over_the_start_eV": {"r²SCAN": 0.74, "HSE06": 0.82, "DD-PBE0": 0.87, "HISS": 0.98, "HSE06, relaxed": 0.81}, "barrier_eV": {"r²SCAN": 1.01, "HSE06": 1.07, "DD-PBE0": 1.12, "HISS": 1.23, "HSE06, relaxed": 1.07}, "barrier's_range_across_methods": {"eV": 0.22, "percent_of_their_mean": 20}, "zero-point_change_eV": -0.03, "other_saddles_that_slow_it": [{"over_r²SCAN's_highest_eV": {"r²SCAN": -0.06, "HSE06": 0.0, "DD-PBE0": 0.03, "HISS": 0.1}, "imaginary_wavenumber_cm⁻¹": 51, "zero-point_change_eV": -0.07, "prefactor_THz": {"100 °C": 97.0, "250 °C": 74.0, "400 °C": 66.0}}], "rates": {"100 °C": {"prefactor_THz": 28.0, "log10_of_the_rate_per_second": {"r²SCAN": -0.2, "HSE06": -1.1, "DD-PBE0": -1.9, "HISS": -4.1, "HSE06, relaxed": -1.1}, "range_in_decades": 3.9}, "250 °C": {"prefactor_THz": 25.0, "log10_of_the_rate_per_second": {"r²SCAN": 3.6, "HSE06": 3.0, "DD-PBE0": 2.4, "HISS": 0.9, "HSE06, relaxed": 3.0}, "range_in_decades": 2.7}, "400 °C": {"prefactor_THz": 24.0, "log10_of_the_rate_per_second": {"r²SCAN": 5.8, "HSE06": 5.2, "DD-PBE0": 4.8, "HISS": 3.7, "HSE06, relaxed": 5.3}, "range_in_decades": 2.1}}, "notes": ["Its rates count the other saddle given too, while the barrier and the prefactor beside them are those of r²SCAN's highest alone. A height over it is from single points at both saddles, as the search left them, with spin tested only at a narrow gap. Relaxed HSE06 takes HSE06's."]}]}, {"charge": "0", "start": {"vacant_O_site_in_the_perfect_film": {"its_metals_(and_how_many_O_each_has)": "Zn at 1.88 Å (4 O), Zn at 1.90 Å (4 O), Ga at 1.98 Å (5 O)", "Bader_charge_e": -1.3, "electron's_potential_energy_over_the_mean_at_O_eV": 0.52}, "trapped_electrons": {"of_the_highest_filled_level": "Zn with 3 O has 22% (and gains 0.54 e), Zn with 3 O has 21% (and gains 0.51 e)", "closest_of_those_metals": "Zn–Zn at 2.42 Å, against 3.19 in the perfect film"}}, "search": "11 relaxations at neighbouring places, 17 NEBs and 16 saddles", "ionising": "It can give electrons to the conduction band. In r²SCAN the lowest such way found has its top 0.88 eV over the start. That is only an upper bound, and has no rate, since the band lies well over its true edge at this k-point. That way is lower than any hop that was found at this charge, so in r²SCAN it would probably ionise first.", "hops": [{"hop": "the vacancy moves", "saddles_on_the_way": 1, "film's_change": {"furthest_move": "O by 2.46 Å", "move_over_0.5_Å": "1 O", "bonds_broken": "2 Zn–O", "bonds_made": "1 Ga–O and 1 Zn–O"}, "saddle": {"its_unstable_mode_moves_most": "O", "moving_O's_metals": "Zn at 1.96 Å (3 O), Zn at 2.01 Å (4 O), Ga at 2.13 Å (5 O), Zn at 2.16 Å (4 O)", "atoms_within_3.5_Å_of_the_moving_O_xyz": "O 0.00 0.00 0.00; Zn -1.50 -0.38 -1.20; Zn -0.07 1.61 1.20; Ga 1.92 -0.57 0.70; Zn -0.56 -1.49 1.46; O 1.10 -2.26 0.72; O 1.83 1.07 1.65; Zn 1.58 -0.25 -2.28; O -1.43 -2.32 -1.23; Zn 0.50 -2.70 -1.19; O 2.93 -0.47 -0.85; O 0.35 3.23 0.29; O -2.43 2.09 -0.68; O -0.07 -0.83 3.32", "imaginary_wavenumber_cm⁻¹": 98}, "end": {"trapped_electrons": {"of_the_highest_filled_level": "Zn with 3 O has 15% (and gains 0.45 e), Zn with 3 O has 11% (and gains 0.35 e), Zn with 3 O has 7% (and gains 0.20 e), Zn with 3 O has 5% (and gains 0.14 e)", "closest_of_those_metals": "Zn–Zn at 2.58 Å, against 2.75 in the perfect film"}, "metals_about_the_emptied_site": "Zn5"}, "end_over_the_start_eV": {"r²SCAN": 1.34, "HSE06": 1.29, "DD-PBE0": 1.32, "HISS": 1.45, "HSE06, relaxed": 1.29}, "barrier_eV": {"r²SCAN": 1.92, "HSE06": 2.07, "DD-PBE0": 2.19, "HISS": 2.45}, "barrier's_range_across_methods": {"eV": 0.52, "percent_of_their_mean": 24}, "zero-point_change_eV": -0.05, "rates": {"100 °C": {"prefactor_THz": 310.0, "log10_of_the_rate_per_second": {"DD-PBE0": -15.0, "HISS": -18.6}, "range_in_decades": 3.5}, "250 °C": {"prefactor_THz": 280.0, "log10_of_the_rate_per_second": {"DD-PBE0": -6.6, "HISS": -9.1}, "range_in_decades": 2.5}, "400 °C": {"prefactor_THz": 270.0, "log10_of_the_rate_per_second": {"DD-PBE0": -1.9, "HISS": -3.9}, "range_in_decades": 2.0}}, "notes": ["At the saddle, in r²SCAN and HSE06, the highest filled level lies over the conduction edge or within 0.3 eV of it, so in a larger cell the band may take its electrons.", "At the saddle, a run in relaxed HSE06 failed."]}]}], "note_on_the_runs": "A run of rough relaxations has up to four, with the time of all and the steps of the longest.", "run_times": ["rough r²SCAN relaxations of a search, in our DFT code, 6 runs (149 atoms): 184 to 795 s each on 4 vCPUs (AMD EPYC, Intel Xeon).", "rough r²SCAN bands, with their saddles and descents, in our DFT code, 24 runs (149 atoms): 60 to 2,841 s each on 8 vCPUs (AMD EPYC, Intel Xeon).", "rough r²SCAN bands, with their saddles and descents, in our DFT code, 16 runs (149 atoms): 143 to 2,570 s each on 4 vCPUs (AMD EPYC, Intel Xeon).", "r²SCAN saddle search and single point, in our DFT code, 4 runs (149 atoms): 289 to 689 s each on 8 vCPUs (Intel Xeon).", "single points in HSE06, DD-PBE0, HISS, with the search for lower states, in our DFT code, 8 runs (149 atoms): 36 to 128 s each on one H100.", "HSE06 saddle search and single point, in our DFT code, 3 runs (149 atoms): 23 to 28 s each on one H100.", "r²SCAN relaxation and single point, in our DFT code, 5 runs (149 atoms): 191 to 349 s each on 8 vCPUs (AMD EPYC, Intel Xeon).", "HSE06 relaxation and single point, in our DFT code, 4 runs (149 atoms): 19 to 25 s each on one H100.", "the whole cell's rough r²SCAN force constants, by finite differences, in our DFT code, 8 runs (149 atoms): 140 to 188 s each on one H100.", "single points in r²SCAN, HSE06, DD-PBE0, HISS, with the search for lower states, in our DFT code, 3 runs (149 atoms): 37 to 54 s each on one H100."]}